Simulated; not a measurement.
{"formula": "ZnSc2(SeO3)4", "space_group": "Pc", "property": "Bader charges", "method": {"name": "r²SCAN, with Bader's analysis of the density", "program": "our DFT code", "known_error": "In our tests on over 100 crystals, our DFT code's and VASP's mean charges of an element differed by 0.01 e in the median, and by about 0.3 e at most, in perchlorates, where our DFT code's match a calculation with all the electrons."}, "notes": ["A Bader charge is not an oxidation state: in a salt it's usually smaller, and in an alloy it also counts how the atoms share the space.", "Our own script averages the atoms' charges, and gives any maximum of the density on a bond between two like atoms of a non-metal or metalloid to those atoms.", "The remaining notes are on the crystal's structure and ground state.", "The gap in r²SCAN is typically 20 to 30% too narrow, by our tests."], "values": {"mean_charges_e": {"Zn": 1.41, "Sc": 2.17, "Se": 2.13, "O": -1.19}, "mean_basin_volumes_Å3": {"Zn": 11.1, "Sc": 8.5, "Se": 16.3, "O": 16.2}}, "structure": {"cell": {"a": 8.426, "b": 8.253, "c": 8.334, "beta": 93.22}, "sites": [["Zn", "2a", 0.0007, 0.1003, 0.002], ["Sc", "2a", 0.1553, 0.2647, 0.4084], ["Sc", "2a", 0.6503, 0.2318, 0.9068], ["Se", "2a", 0.333, 0.0628, 0.1166], ["Se", "2a", 0.4802, 0.4457, 0.5841], ["Se", "2a", 0.7532, 0.177, 0.3171], ["Se", "2a", 0.9581, 0.3957, 0.7093], ["O", "2a", 0.0243, 0.4612, 0.3414], ["O", "2a", 0.128, 0.3111, 0.6525], ["O", "2a", 0.1736, 0.1847, 0.166], ["O", "2a", 0.2198, 0.0187, 0.4589], ["O", "2a", 0.3821, 0.3435, 0.4299], ["O", "2a", 0.444, 0.1978, 0.0252], ["O", "2a", 0.5802, 0.289, 0.6758], ["O", "2a", 0.629, 0.4671, 0.9847], ["O", "2a", 0.6419, 0.0136, 0.3429], ["O", "2a", 0.8028, 0.1578, 0.1191], ["O", "2a", 0.8955, 0.2502, 0.842], ["O", "2a", 0.9319, 0.1222, 0.4137]], "relaxed_in": "r²SCAN", "starting_structure": "a guess, made by putting other elements into another crystal's structure, and relaxing or resizing it with learned potentials"}, "ground_state": {"method": "r²SCAN", "program": "our DFT code", "energy_above_hull_meV_per_atom": 0, "magnetic_order": "none"}, "run_times": {"this_property": ["Our DFT code, r²SCAN single point with Bader charges (38 atoms, 72 k-points): 44 s on 16 vCPUs (AMD EPYC)."]}}